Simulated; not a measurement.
{"material": "P4₁2₁2 Ti₅Si₄(001) on I4/mmm Ba₂ZrO₄(001)", "family": "metals on semiconductors and insulators", "design": {"substrate": "Ba2ZrO4", "film": "Ti5Si4", "fit": 1}, "method": "One abrupt interface between two stoichiometric slabs in vacuum, at 0 K, with the film strained to the substrate. Indices are on the axes of each space group's standard setting. Each crystal was relaxed beforehand in r²SCAN+rVV10 in VASP. The learned potential PET-MAD ranked its faces and endings, and with D3 chose the arrangement, and but for magnetic metals and some other magnets set the film's thinning and inner displacements and each slab's far face, which DFT holds as they are. r²SCAN+rVV10 in our DFT code (PAW, 480 eV, dipole correction) relaxed up to 6 Å on each side of the interface, and the same atoms of each slab alone, for up to three pairs of endings. The values are those of the pair with the highest work of separation less the cost of its two cuts, which is the potential's less what the bare slabs gain in DFT. Band edges are those of the unstrained bulk crystals in HSE06, plus any spin–orbit shift from r²SCAN in VASP, lined up by the atoms' potentials in each slab's middle, and followed to the interface along any field there.", "check_against_measurements": {"summary": "The barriers were compared with published measurements on 249 pairs, whatever face was measured and with a pair's two barriers related by its measured gap, and were 0.45 eV off for electrons and 0.53 for holes (root mean square), with the largest misses on wide gaps. Their differences between two substrates under one metal beat predicting none, though for electrons only narrowly without the gaps of over 5 eV, but those between two metals on one substrate didn't: they were 0.44 eV off against 0.38, though 70% of those measured at 0.2 eV or more had the right sign. The works were compared with those of 62 pairs, mostly from liquid drops on ceramics or glass and then raised by 28% (the median by which the solid metals' calculated surface energies exceed their liquids' measured surface tensions), and were 0.76 J/m² too high on average, most of all on nitrides, SiC and diamond, and their differences were worse than predicting none (1.04 against 0.54 J/m²). The dipole is unchecked. Where two metals' barriers were calculated to differ by 0.65 eV or more, the measured difference was typically a third of that, so a ranking of metals is the calculation's, and may not hold in real contacts. The 25 electron barriers that were calculated at 0.6 eV or less, with 1.5 eV or more for holes, were 0.5 eV too low on average. About a fifth of the library was added after this comparison: most of its magnets, ordered alloys and semimetals, every crystal of over 24 atoms, and those with Pr, Nd or a noble gas. Eleven electron barriers with those metals, seven of them Cr's, were then 0.77 eV off, or 0.43 without Cr on BN, which was 2.2 eV too low. Three more were stopped unfinished.", "properties": {"electron barrier": {"bar": "missed, with an error in a change of substrate of 0.63 eV, against a bar of 0.40 and 1.31 for predicting no change", "least_change_taken_as_resolved": "0.65 eV"}, "hole barrier": {"bar": "missed, with an error in a change of substrate of 0.80 eV, against a bar of 0.40 and 1.71 for predicting no change", "least_change_taken_as_resolved": "0.8 eV"}}, "failed": {"a barrier's change between two metals on one substrate": "an error of 0.44 eV, against a bar of 0.40 and 0.38 for predicting no change", "work of separation": "an error in a change of 1.04 J/m², against a bar of 0.45 and 0.54 for predicting no change"}}, "known_limit": "Against measurements of liquid metals on crystals with a gap, this method's works of separation did worse than predicting no change. They are those of ideal, clean faces, and can be many times the measured ones, above all on diamond, SiC and nitrides. Our DFT code often warns that a k-mesh, which is shifted off Γ, lacks the crystal's symmetry. For 107 bulk crystals with that warning, the HSE06 gaps were within 0.1 eV of VASP's. Its effect on the slabs is untested.", "warnings": ["Only those faces of Ti₅Si₄ that have small cells were tried, so it may have one of lower energy.", "Nothing tests how far the two crystals would react in time, or whether this interface could be grown. Other faces, endings or oxygen contents can give very different values."], "caution": "Some of these results are doubtful; see the notes after them.", "substrate": {"formula": "Ba2ZrO4", "space_group": "I4/mmm", "lattice_lengths_A": [4.182, 4.182, 13.431], "face": "(001)", "cells_in_the_ending": 1, "outer_planes_before_relaxing": "BaO, ZrO₂ at 2.1 Å", "on_the_relaxed_bare_face": "each element's outermost atom lies at a depth of 0.0 Å for O, 0.1 Å for Ba and 2.1 Å for Zr", "hse06_gap_eV": 4.61, "r2scan_rvv10_gap_without_spin_orbit_coupling_eV": 3.61, "spin_orbit_coupling_included": true, "bare_ionisation_energy_eV": 4.75, "bare_electron_affinity_eV": 0.14}, "film": {"formula": "Ti5Si4", "space_group": "P4_12_12", "lattice_lengths_A": [6.679, 6.679, 12.144], "face": "(001)", "cells_in_the_ending": 1, "outer_planes_before_relaxing": "Ti, Ti at 0.4 Å, Si₂ at 0.9 Å, Ti₂ at 1.5 Å", "on_the_relaxed_bare_face": "each element's outermost atom lies at a depth of 0.0 Å for Ti and 0.4 Å for Si", "note": "The lattice lengths are the unstrained crystal's, and the bare levels the strained film's.", "bare_work_function_eV": 3.57}, "fit": "2 cells of Ti₅Si₄(001) on 5 of Ba₂ZrO₄(001), with [1-10] along [2-10], in 87.4 Å² and 177 atoms; the film is strained by −1.0% and −1.0% in the plane and +0.6% along its normal", "values": {"electron_barrier_eV": 0.27, "hole_barrier_eV": 4.34, "work_of_separation_J_per_m2": 1.36, "shortest_distance_across_A": 1.91, "interface_dipole_eV": 3.16}, "standard_errors": {"electron_barrier_eV": 0.2, "hole_barrier_eV": 0.2, "interface_dipole_eV": 0.2}, "definitions": {"electron_barrier_eV": "The substrate's conduction edge less the Fermi level.", "hole_barrier_eV": "The Fermi level less the substrate's valence edge.", "work_of_separation_J_per_m2": "The energy to part the interface into two relaxed slabs, with the film still strained.", "shortest_distance_across_A": "The shortest distance between an atom of the substrate and one of the film.", "interface_dipole_eV": "How far joining raises the film's levels against the substrate's, from where a common vacuum level puts them.", "standard_errors": "Rough allowances for tied endings, a field in a slab, charge in r²SCAN's bands or a semimetal's gap on the k-mesh. They aren't statistical, and leave out the method's own error."}, "search": ["the learned potential PET-MAD, with D3's dispersion, relaxed 48 placings of 3 pairs of endings, and has a work of separation of 1.58 J/m² for this one", "Ba₂ZrO₄ ends, before relaxing and in one cell of its face, in BaO, ZrO₂ at 2.1 Å", "Ti₅Si₄ ends, before relaxing and in one cell of its face, in Ti, Ti at 0.4 Å, Si₂ at 0.9 Å, Ti₂ at 1.5 Å", "Ti₅Si₄ is chiral, and the search may have laid it in either hand"], "other_endings": ["in the same DFT with Ti₅Si₄ ending in Ti, Si₂ at 0.5 Å, Ti₂ at 1.1 Å, Si₂ at 1.8 Å, which ranks 0.24 J/m² behind: electron barrier 1.01 eV, hole barrier 3.60 eV, dipole +3.28 eV and work of separation 1.12 J/m², with a bare work function of 4.42 eV for Ti₅Si₄ and Ti–O nearest across (its joined cell's furthest atom, of O, moved 1.26 Å; less sure, for a rearranged joined cell and the start of a reaction or of mixing)", "in the same DFT with Ti₅Si₄ ending in Si, Ti at 0.4 Å, Ti at 0.8 Å, Ti at 1.2 Å (the cut goes through a plane of Si₂, and leaves it partly filled, with Si), which ranks 0.51 J/m² behind: electron barrier 0.42 eV, hole barrier 4.19 eV, dipole +3.47 eV and work of separation 0.99 J/m², with a bare work function of 4.02 eV for Ti₅Si₄ and Si–O nearest across (its joined cell's furthest atom, of Ti, moved 0.67 Å; less sure, for a field in a slab)"], "bonding": "shortest distance across 1.91 Å (Ti–O, the film's atom first); contacts within 1.17 times their covalent radii and 0.7 Å of both atoms' shortest: Ti–O 6.9 per nm² at 1.91–2.46 Å, Si–Ba 8.0 per nm² at 3.09–3.80 Å, Ti–Ba 2.3 per nm² at 3.65–3.71 Å", "structure": {"cell_A": [[4.182, 8.363, 0.0], [-8.363, 4.182, 0.0], [0.0, 0.0, 44.8]], "symbols": "O Ba Zr O O Ba O O Ba Zr O O Ba O O Ba Zr O O Ba O O Ba Zr O O Ba O O Ba Zr O O Ba O O Ba Zr O O Ba O O Ba Zr O O Ba O O Ba Zr O O Ba O O Ba Zr O O Ba O O Ba Zr O O Ba O O Ba Zr O O Ba O O Ba Zr O O Ba O O Ba Zr O O Ba O O Ba Zr O O Ba O O Ba Zr O O Ba O Ti Si Si Ti Ti Si Si Ti Ti Ti Si Si Ti Ti Si Si Ti Ti Ti Si Si Ti Ti Si Si Ti Ti Ti Si Si Ti Ti Si Si Ti Ti Ti Si Si Ti Ti Si Si Ti Ti Ti Si Si Ti Ti Si Si Ti Ti Ti Si Si Ti Ti Si Si Ti Ti Ti Si Si Ti Ti Si Si Ti Ti", "substrate_atoms": 105, "positions_from_the_learned_potential_A": [[-4.19, 4.19, 6.8], [-2.09, 6.28, 6.92], [-4.18, 4.18, 8.87], [-2.1, 4.18, 8.87], [-4.19, 6.27, 8.87], [-2.09, 6.27, 10.88], [-4.19, 4.19, 11.02], [-2.09, 6.27, 13.48], [-4.18, 4.18, 13.62], [-2.09, 6.27, 15.6], [-4.18, 6.27, 15.6], [-2.09, 4.18, 15.6], [-4.18, 4.18, 17.58], [-2.09, 6.27, 17.72], [-4.04, 4.23, 20.28], [-2.16, 6.32, 20.32], [-4.07, 4.16, 22.36], [-2.01, 4.12, 22.46], [-4.18, 6.25, 22.53], [-2.17, 6.53, 24.84], [-4.08, 3.93, 24.5], [-4.19, 8.37, 6.8], [-2.09, 10.46, 6.92], [-4.18, 8.37, 8.87], [-2.1, 8.36, 8.87], [-4.19, 10.46, 8.87], [-2.09, 10.45, 10.88], [-4.19, 8.37, 11.02], [-2.09, 10.45, 13.48], [-4.18, 8.36, 13.62], [-2.09, 10.45, 15.6], [-4.18, 10.45, 15.6], [-2.09, 8.36, 15.6], [-4.18, 8.36, 17.58], [-2.09, 10.45, 17.72], [-4.25, 8.24, 20.3], [-2.09, 10.45, 20.32], [-4.23, 8.36, 22.37], [-2.13, 8.36, 22.41], [-4.19, 10.45, 22.19], [-2.17, 10.56, 24.24], [-4.22, 8.53, 24.52], [4.17, 8.37, 6.8], [-6.27, 6.28, 6.92], [-0.0, 0.0, 8.87], [-6.28, 4.18, 8.87], [-0.01, 2.09, 8.87], [-6.28, 6.27, 10.88], [-0.01, 0.01, 11.02], [-6.27, 6.27, 13.48], [0.0, 0.0, 13.62], [-6.27, 6.27, 15.6], [0.0, 2.09, 15.6], [-6.27, 4.18, 15.6], [0.0, 0.0, 17.58], [-6.27, 6.27, 17.72], [-0.03, 0.07, 20.14], [-6.21, 6.21, 20.3], [-8.34, 4.19, 22.25], [-6.21, 4.18, 22.24], [0.04, 2.16, 22.31], [-6.24, 6.05, 24.32], [-8.32, 4.22, 24.23], [-0.01, 4.19, 6.8], [2.09, 6.28, 6.92], [-0.0, 4.18, 8.87], [2.09, 4.18, 8.87], [-0.01, 6.27, 8.87], [2.09, 6.27, 10.88], [-0.01, 4.19, 11.02], [2.09, 6.27, 13.48], [0.0, 4.18, 13.62], [2.09, 6.27, 15.6], [-0.0, 6.27, 15.6], [2.09, 4.18, 15.6], [0.0, 4.18, 17.58], [2.09, 6.27, 17.72], [0.02, 4.36, 20.22], [2.14, 6.32, 20.27], [0.01, 4.23, 22.15], [2.04, 4.19, 22.5], [-0.04, 6.25, 22.68], [2.07, 6.51, 24.34], [1.61, 4.28, 25.95], [-0.01, 8.37, 6.8], [-2.09, 2.09, 6.92], [-0.0, 8.37, 8.87], [2.09, 8.36, 8.87], [-0.01, 10.46, 8.87], [-2.09, 2.09, 10.88], [-0.01, 8.37, 11.02], [-2.09, 2.09, 13.48], [0.0, 8.36, 13.62], [-2.09, 2.09, 15.6], [0.0, 10.45, 15.6], [2.09, 8.36, 15.6], [0.0, 8.36, 17.58], [-2.09, 2.09, 17.72], [-0.08, 8.23, 20.32], [-2.12, 2.04, 20.3], [-0.07, 8.35, 22.35], [2.05, 8.35, 22.3], [0.01, 10.42, 22.28], [-1.95, 1.85, 24.33], [-0.13, 8.55, 24.75], [-3.96, 12.27, 37.9], [2.1, 9.27, 38.0], [0.41, 4.87, 37.61], [1.29, 7.09, 37.14], [-0.86, 2.85, 37.07], [-7.29, 5.68, 36.41], [-2.77, 4.28, 36.35], [0.23, 10.2, 36.08], [2.96, 8.83, 35.56], [-2.73, 11.67, 35.12], [-5.59, 5.81, 34.79], [-1.85, 2.88, 34.66], [0.41, 2.19, 34.05], [2.5, 6.42, 34.0], [1.12, 4.49, 33.46], [4.0, 8.29, 33.28], [1.52, 9.54, 32.92], [-6.13, 4.7, 32.52], [-1.22, 4.08, 32.13], [1.26, 2.82, 31.75], [2.57, 7.41, 31.58], [1.87, 5.15, 31.08], [-0.22, 1.0, 31.0], [-2.13, 2.39, 30.35], [-6.71, 3.62, 30.27], [-5.48, 6.12, 29.95], [0.16, 3.35, 29.41], [-2.62, 4.74, 29.04], [-3.82, 2.26, 28.62], [-7.66, 5.04, 28.65], [-1.53, 1.58, 27.96], [0.7, 5.56, 27.74], [2.0, 7.65, 27.39], [-1.1, 3.87, 27.0], [-6.85, 6.95, 27.23], [-3.59, 3.6, 26.33], [-1.87, 6.0, 37.9], [-4.17, 7.18, 38.0], [-1.68, 11.14, 37.61], [-4.98, 5.0, 37.14], [-2.95, 9.13, 37.07], [-1.02, 7.77, 36.41], [-4.86, 10.55, 36.35], [-6.04, 8.11, 36.08], [-3.32, 6.74, 35.56], [-0.64, 5.4, 35.12], [0.68, 7.9, 34.79], [-3.94, 9.16, 34.66], [-1.68, 8.47, 34.05], [-3.78, 4.33, 34.0], [-0.97, 10.77, 33.46], [-2.27, 6.2, 33.28], [-4.75, 7.45, 32.92], [0.14, 6.79, 32.52], [-3.31, 10.35, 32.13], [-0.8, 9.08, 31.75], [-3.7, 5.31, 31.59], [-4.43, 3.05, 31.02], [-2.23, 7.22, 30.92], [-4.17, 8.63, 30.5], [-0.37, 5.73, 30.17], [0.84, 8.26, 29.88], [-1.86, 9.58, 29.51], [-4.61, 10.91, 29.05], [-5.82, 8.5, 28.84], [-1.15, 7.19, 28.46], [-3.53, 7.76, 28.2], [-5.74, 3.62, 27.93], [-4.52, 5.69, 27.38], [-2.81, 9.98, 27.21], [-0.17, 8.9, 26.73], [-4.88, 8.88, 26.28]], "relaxed_positions_A": [[-4.19, 4.19, 6.8], [-2.09, 6.28, 6.92], [-4.18, 4.18, 8.87], [-2.1, 4.18, 8.87], [-4.19, 6.27, 8.87], [-2.09, 6.27, 10.88], [-4.19, 4.19, 11.02], [-2.09, 6.27, 13.48], [-4.18, 4.18, 13.62], [-2.09, 6.27, 15.6], [-4.18, 6.27, 15.6], [-2.09, 4.18, 15.6], [-4.18, 4.18, 17.58], [-2.09, 6.27, 17.72], [-4.08, 4.26, 20.25], [-2.17, 6.35, 20.38], [-4.1, 4.18, 22.37], [-2.04, 4.12, 22.37], [-4.2, 6.28, 22.52], [-2.22, 6.54, 24.91], [-4.09, 3.98, 24.48], [-4.19, 8.37, 6.8], [-2.09, 10.46, 6.92], [-4.18, 8.37, 8.87], [-2.1, 8.36, 8.87], [-4.19, 10.46, 8.87], [-2.09, 10.45, 10.88], [-4.19, 8.37, 11.02], [-2.09, 10.45, 13.48], [-4.18, 8.36, 13.62], [-2.09, 10.45, 15.6], [-4.18, 10.45, 15.6], [-2.09, 8.36, 15.6], [-4.18, 8.36, 17.58], [-2.09, 10.45, 17.72], [-4.25, 8.25, 20.26], [-2.08, 10.44, 20.36], [-4.24, 8.39, 22.38], [-2.15, 8.4, 22.38], [-4.21, 10.48, 22.12], [-2.19, 10.59, 24.27], [-4.28, 8.69, 24.47], [4.17, 8.37, 6.8], [-6.27, 6.28, 6.92], [-0.0, 0.0, 8.87], [-6.28, 4.18, 8.87], [-0.01, 2.09, 8.87], [-6.28, 6.27, 10.88], [-0.01, 0.01, 11.02], [-6.27, 6.27, 13.48], [0.0, 0.0, 13.62], [-6.27, 6.27, 15.6], [0.0, 2.09, 15.6], [-6.27, 4.18, 15.6], [0.0, 0.0, 17.58], [-6.27, 6.27, 17.72], [-0.06, 0.12, 20.11], [-6.2, 6.24, 20.34], [-8.35, 4.2, 22.23], [-6.23, 4.2, 22.22], [0.03, 2.16, 22.29], [-6.26, 6.08, 24.35], [-8.32, 4.21, 24.21], [-0.01, 4.19, 6.8], [2.09, 6.28, 6.92], [-0.0, 4.18, 8.87], [2.09, 4.18, 8.87], [-0.01, 6.27, 8.87], [2.09, 6.27, 10.88], [-0.01, 4.19, 11.02], [2.09, 6.27, 13.48], [0.0, 4.18, 13.62], [2.09, 6.27, 15.6], [0.0, 6.27, 15.6], [2.09, 4.18, 15.6], [0.0, 4.18, 17.58], [2.09, 6.27, 17.72], [0.01, 4.33, 20.17], [2.09, 6.35, 20.32], [-0.01, 4.22, 22.12], [2.02, 4.21, 22.43], [-0.06, 6.26, 22.54], [2.01, 6.5, 24.3], [1.7, 4.25, 25.93], [-0.01, 8.37, 6.8], [-2.09, 2.09, 6.92], [-0.0, 8.37, 8.87], [2.09, 8.36, 8.87], [-0.01, 10.46, 8.87], [-2.09, 2.09, 10.88], [-0.01, 8.37, 11.02], [-2.09, 2.09, 13.48], [0.0, 8.36, 13.62], [-2.09, 2.09, 15.6], [0.0, 10.45, 15.6], [2.09, 8.36, 15.6], [0.0, 8.36, 17.58], [-2.09, 2.09, 17.72], [-0.09, 8.29, 20.29], [-2.16, 2.04, 20.34], [-0.09, 8.38, 22.41], [2.04, 8.37, 22.27], [-0.02, 10.45, 22.26], [-1.94, 1.84, 24.36], [-0.12, 8.53, 24.63], [-3.95, 12.24, 37.92], [2.12, 9.24, 38.02], [0.43, 4.83, 37.63], [1.31, 7.06, 37.16], [-0.84, 2.82, 37.09], [-7.27, 5.64, 36.43], [-2.75, 4.25, 36.37], [0.25, 10.17, 36.1], [2.97, 8.8, 35.58], [-2.71, 11.64, 35.14], [-5.58, 5.78, 34.81], [-1.83, 2.85, 34.68], [0.43, 2.16, 34.07], [2.51, 6.39, 34.02], [1.14, 4.46, 33.48], [4.02, 8.26, 33.3], [1.54, 9.51, 32.94], [-6.12, 4.67, 32.54], [-1.2, 4.05, 32.15], [1.27, 2.8, 31.76], [2.6, 7.38, 31.59], [1.89, 5.12, 31.1], [-0.18, 0.96, 31.0], [-2.09, 2.37, 30.36], [-6.68, 3.6, 30.28], [-5.46, 6.09, 29.96], [0.2, 3.32, 29.42], [-2.59, 4.69, 29.02], [-3.76, 2.21, 28.64], [-7.59, 5.01, 28.63], [-1.47, 1.53, 27.96], [0.7, 5.55, 27.76], [2.04, 7.59, 27.35], [-1.06, 3.8, 26.96], [-6.78, 6.96, 27.23], [-3.58, 3.52, 26.32], [-1.86, 5.96, 37.92], [-4.16, 7.15, 38.02], [-1.66, 11.11, 37.63], [-4.97, 4.97, 37.16], [-2.93, 9.09, 37.09], [-1.0, 7.73, 36.43], [-4.84, 10.52, 36.37], [-6.03, 8.08, 36.1], [-3.3, 6.71, 35.58], [-0.62, 5.36, 35.14], [0.7, 7.87, 34.81], [-3.92, 9.12, 34.68], [-1.66, 8.43, 34.07], [-3.76, 4.3, 34.02], [-0.95, 10.73, 33.48], [-2.25, 6.17, 33.3], [-4.74, 7.41, 32.94], [0.16, 6.76, 32.54], [-3.29, 10.32, 32.15], [-0.77, 9.05, 31.78], [-3.67, 5.27, 31.6], [-4.4, 3.01, 31.03], [-2.22, 7.19, 30.93], [-4.16, 8.59, 30.52], [-0.35, 5.7, 30.19], [0.86, 8.23, 29.89], [-1.82, 9.54, 29.54], [-4.55, 10.87, 29.01], [-5.79, 8.5, 28.85], [-1.13, 7.2, 28.5], [-3.53, 7.67, 28.19], [-5.7, 3.53, 27.93], [-4.52, 5.6, 27.41], [-2.68, 9.82, 27.22], [-0.13, 8.89, 26.71], [-4.9, 9.04, 26.34]], "largest_force_eV_per_A": 0.036}, "notes_on_the_results": {"warnings": ["The Fermi level has reached r²SCAN's own conduction band, whose carriers hold it back, so the barriers are less sure. The edges are read just behind the relaxed atoms.", "The joined cell has rearranged, moving an atom of O in Ba₂ZrO₄ by 2.3 Å, and another search could end elsewhere.", "The crystals have begun to react or mix, and the values include that. These atoms have lost at least half of their shortest bonds to their own crystal, and are bonded to the other: 1 O of Ba₂ZrO₄ (from Zr to Ti)."]}, "run_times": ["structure search with the learned potential PET-MAD and D3 (177 atoms): 592 s on 16 vCPUs (AMD EPYC).", "r²SCAN+rVV10 potentials and edges of a bulk crystal in our DFT code (7 atoms): 8 s on 16 vCPUs (AMD EPYC).", "HSE06 band edges of a bulk crystal in our DFT code (7 atoms): 9 s on 16 vCPUs (AMD EPYC).", "r²SCAN+rVV10 relaxation of a slab in our DFT code, 2 runs (177 atoms): 2,250 to 5,183 s each on 16 vCPUs (AMD EPYC).", "r²SCAN+rVV10 single point of a slab in our DFT code, 2 runs (177 atoms): 1,525 to 1,646 s each on 60 vCPUs (Intel Xeon).", "r²SCAN+rVV10 relaxation of a slab in our DFT code, 4 runs (72 to 105 atoms): 65 to 102 s each on 16 vCPUs (AMD EPYC).", "r²SCAN+rVV10 single point of a slab in our DFT code, 4 runs (72 to 105 atoms): 39 to 140 s each on 16 vCPUs (AMD EPYC).", "r²SCAN+rVV10 relaxation of a slab in our DFT code, 3 runs (177 atoms): 1,841 to 4,100 s each on 16 vCPUs (AMD EPYC).", "r²SCAN+rVV10 single point of a slab in our DFT code (177 atoms): 179 s on 60 vCPUs (Intel Xeon)."]}